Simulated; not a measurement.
{"material": "amorphous Si₈₅Sc₉Ta₆ oxynitride with 18% N", "family": "silicate, aluminate and oxynitride glasses", "design": {"Al": 0, "Mg": 0, "Sr": 0, "La": 0, "Y": 0, "Sc": 9, "Ta": 6, "Ti": 0, "nitrogen": 18}, "nominal_atomic_percent": {"Si": 30.13, "Sc": 3.19, "Ta": 2.13, "O": 52.93, "N": 11.62}, "method": "One small cell of this glass, which a learned potential quenched from the melt. r²SCAN in the DFT code relaxed the atoms without spin, in a cell whose volume the potential had set, and HSE06 was run on the result. A gap lies between a cell's highest filled and lowest empty levels at Γ, so tail and defect states count. The formation energy is from the elements' crystals and O₂ and N₂ molecules, with no correction. The quench is many orders of magnitude faster than any real melt's, and the glass has no hydrogen or pores, so a deposited film may be denser or lighter. This composition may crystallise, unmix or lose nitrogen when it is really melted.", "check_against_measurements": "None of these values has been checked against measurements.", "atoms_in_the_cell": {"N": 10, "O": 43, "Sc": 2, "Si": 25, "Ta": 2}, "shows_crystalline_order": false, "formation_energy_ev_per_atom": -2.523, "r2scan_gap_ev": 2.813, "hse06_gap_ev": 3.915, "relaxation": {"converged": true, "steps": 8, "energy_change_ev": -0.16, "largest_force_left_ev_per_angstrom": 0.037}, "structure_from_the_learned_potential": {"cubic_cell_side_angstrom": 10.456, "positions_angstrom": {"N": [[2.042, 7.99, 6.203], [4.452, 1.066, 8.858], [6.217, 6.868, 0.238], [6.476, 5.228, 3.011], [10.206, 3.368, 5.336], [9.002, 6.492, 3.543], [7.657, 4.094, 4.889], [0.241, 9.719, 7.515], [1.14, 5.13, 3.597], [4.846, 8.725, 8.988]], "O": [[5.442, 1.96, 1.541], [9.362, 3.941, 2.845], [0.974, 7.664, 3.109], [7.498, 4.502, 0.871], [1.915, 8.224, 8.99], [9.894, 8.165, 5.524], [1.868, 4.973, 10.028], [7.617, 2.7, 9.428], [1.036, 10.267, 4.929], [5.367, 5.68, 5.529], [0.041, 6.165, 1.202], [8.064, 2.223, 6.861], [3.333, 5.966, 8.036], [2.489, 3.571, 5.431], [1.695, 1.079, 9.277], [1.05, 2.17, 3.346], [1.184, 4.472, 7.462], [9.557, 1.216, 8.749], [3.941, 8.413, 1.186], [5.087, 3.234, 4.819], [7.304, 7.434, 5.492], [7.519, 0.558, 2.157], [5.933, 9.925, 0.363], [3.523, 3.356, 2.867], [7.912, 5.312, 9.015], [3.139, 2.393, 0.473], [8.191, 9.21, 3.865], [8.483, 1.416, 4.446], [8.351, 7.949, 9.024], [3.199, 3.298, 8.518], [10.056, 0.105, 2.678], [9.844, 4.04, 10.185], [6.32, 6.69, 7.82], [4.728, 8.039, 6.378], [3.679, 7.972, 3.71], [3.211, 1.284, 4.488], [10.33, 9.176, 0.088], [0.008, 6.424, 9.069], [5.078, 10.122, 2.807], [7.008, 0.284, 8.472], [2.408, 10.156, 2.655], [4.835, 4.497, 0.92], [1.081, 1.803, 6.942]], "Sc": [[2.357, 6.785, 4.477], [0.662, 9.232, 1.854]], "Si": [[5.993, 0.472, 1.737], [0.319, 5.372, 10.267], [0.135, 6.258, 2.837], [8.186, 4.957, 3.464], [5.962, 7.006, 6.293], [4.225, 3.062, 1.433], [2.426, 4.692, 8.518], [7.224, 6.771, 9.151], [3.568, 2.868, 4.419], [8.599, 7.826, 4.603], [8.026, 1.56, 8.345], [0.556, 0.841, 8.14], [3.799, 9.143, 2.659], [5.503, 10.342, 9.044], [0.313, 3.636, 3.716], [1.121, 3.301, 6.334], [8.59, 2.743, 5.415], [5.179, 8.28, 0.128], [3.151, 1.88, 9.364], [8.233, 4.072, 9.97], [6.175, 5.359, 1.295], [6.033, 4.541, 4.579], [0.733, 9.061, 6.004], [1.784, 0.784, 3.868], [8.599, 0.243, 3.33]], "Ta": [[10.318, 8.323, 8.946], [3.284, 7.829, 7.748]]}}, "structure_relaxed_by_dft": {"cubic_cell_side_angstrom": 10.456, "positions_angstrom": {"N": [[2.005, 8.005, 6.211], [4.482, 1.114, 9.007], [6.202, 6.863, 0.211], [6.515, 5.18, 3.016], [10.241, 3.352, 5.317], [9.018, 6.46, 3.571], [7.684, 4.045, 4.891], [0.234, 9.738, 7.533], [1.178, 5.142, 3.597], [4.838, 8.759, 8.96]], "O": [[5.409, 1.963, 1.535], [9.396, 3.932, 2.844], [0.941, 7.694, 3.133], [7.493, 4.512, 0.853], [1.891, 8.224, 8.944], [9.853, 8.2, 5.533], [1.842, 4.998, 10.017], [7.608, 2.729, 9.399], [1.031, 10.273, 4.91], [5.382, 5.617, 5.503], [0.055, 6.194, 1.221], [8.143, 2.188, 6.869], [3.322, 5.956, 8.031], [2.516, 3.529, 5.453], [1.715, 1.054, 9.299], [1.083, 2.161, 3.338], [1.175, 4.512, 7.433], [9.568, 1.225, 8.819], [3.953, 8.429, 1.155], [5.124, 3.158, 4.846], [7.287, 7.418, 5.478], [7.509, 0.613, 2.177], [5.968, 9.914, 0.364], [3.556, 3.366, 2.913], [7.938, 5.343, 8.988], [3.083, 2.481, 0.503], [8.172, 9.182, 3.819], [8.548, 1.372, 4.458], [8.306, 7.968, 8.963], [3.137, 3.29, 8.506], [10.036, 0.066, 2.631], [9.838, 4.076, 10.188], [6.281, 6.675, 7.793], [4.665, 7.94, 6.299], [3.666, 7.985, 3.667], [3.228, 1.249, 4.49], [10.283, 9.148, 0.084], [10.428, 6.453, 9.089], [5.085, 10.121, 2.793], [7.02, 0.301, 8.475], [2.399, 10.156, 2.622], [4.831, 4.515, 0.955], [1.06, 1.834, 6.995]], "Sc": [[2.378, 6.845, 4.519], [0.671, 9.221, 1.832]], "Si": [[5.992, 0.484, 1.727], [0.304, 5.411, 10.277], [0.154, 6.262, 2.86], [8.211, 4.922, 3.481], [5.937, 6.968, 6.251], [4.213, 3.084, 1.455], [2.393, 4.697, 8.516], [7.201, 6.772, 9.107], [3.596, 2.83, 4.447], [8.58, 7.812, 4.596], [8.049, 1.562, 8.361], [0.558, 0.853, 8.18], [3.807, 9.154, 2.625], [5.518, 10.373, 9.064], [0.353, 3.644, 3.708], [1.132, 3.305, 6.347], [8.634, 2.709, 5.42], [5.194, 8.298, 0.096], [3.14, 1.91, 9.41], [8.235, 4.097, 9.948], [6.184, 5.359, 1.304], [6.061, 4.464, 4.582], [0.701, 9.082, 6.012], [1.803, 0.774, 3.859], [8.587, 0.221, 3.324]], "Ta": [[10.259, 8.334, 8.941], [3.278, 7.823, 7.759]]}}, "run_times": ["a learned potential's quench at 7 K/ps in LAMMPS, 4 melts to a run, 4 runs (400 to 403 atoms): 4,256 to 4,363 s each on 4 vCPUs (AMD EPYC).", "a learned potential's quench of 6 small cells in LAMMPS (79 atoms): 202 s on 4 vCPUs (AMD EPYC).", "r²SCAN relaxation, 6 runs (79 to 82 atoms): 43 to 131 s each on 16 vCPUs (AMD EPYC, Intel Xeon).", "r²SCAN single point, 6 runs (79 to 82 atoms): 9 to 15 s each on 16 vCPUs (AMD EPYC, Intel Xeon).", "HSE06 single point, 6 runs (79 to 82 atoms): 13 to 27 s each on 16 vCPUs (AMD EPYC, Intel Xeon)."]}